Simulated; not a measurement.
{"series": "A film of a polar (Pca2₁) fluorite-type crystal (001), 8 cation planes thick, at the polar bulk's lattice, between Pt(110) electrodes, polarised upwards, with one O moved from the film's outermost layer into the electrode at the bottom face", "what_changes": "the film", "about": "These values are gathered from the members' own records, and the series may have further members that aren't given here. A pair of members is compared in the methods that have both. The methods disagree on it if two put it in opposite orders, each by more than any stated margin, and it's otherwise too close to tell if one is within that margin. Signs are counted likewise. A percentage is null where the mean size is within the margin. Agreement between methods doesn't show that they're right.", "quantities": [{"quantity": "the energy to make the defect, in eV", "methods_and_checks": ["Each is a shorted, periodic stack at 0 K, relaxed in r²SCAN+rVV10 in VASP from one domain, with interfaces that the learned potential PET-MAD proposed. The other methods are single points on that structure. The electrodes are strained onto the film, by amounts and in cells that can differ between members. An alloy is one ordered arrangement. A stack with an electrode of pure Fe, Co or Ni has collinear spin, and any other has no spin, even if it's magnetic. A defect can trade electrons with the electrodes, and a charged one is then a sheet of charge, which can cost more than a dilute one would. Against measurements of which electrode takes more oxygen from Hf₀.₅Zr₀.₅O₂, three of four pairs are in the right order, which just misses our mark. TiN rightly comes before RuO₂, Mo and Pt, but W wrongly comes after Pt, by 0.3 eV (9%). Faces of nearly the same energy can have very different barriers, and the search can miss a lower one. Between HfO₂, Hf₀.₅Zr₀.₅O₂ and ZrO₂ on one electrode, beyond the usual shift between those films, 30% of the barriers differed by over 0.25 eV (14% of their mean), and the worst by 2.5 eV, which can reverse the change on switching. So such a difference may come from the face that was found, and not from the film or electrode."], "members": [{"member": "HfO₂", "note": "There is one in 79 Å², and the emptied site is -1.3 Å above the bottom cation plane and the atom is -3.9 Å above the bottom cation plane. Its cell has 79 Å², with an electrode strained by up to 6%. It has doubts on a distorted electrode, large moves of the atoms near its defect and a change in the film itself.", "r²SCAN+rVV10": 2.7, "PBEsol": 3.12, "LDA": 3.14, "RPBE": 2.73}, {"member": "Hf₀.₅Zr₀.₅O₂", "note": "There is one in 79 Å², and the emptied site is -1.2 Å above the bottom cation plane and the atom is -3.8 Å above the bottom cation plane. Its cell has 79 Å², with an electrode strained by up to 6%. It has doubts on a distorted electrode and large moves of the atoms near its defect.", "r²SCAN+rVV10": 2.21, "PBEsol": 2.52, "LDA": 2.47, "RPBE": 2.47}, {"member": "ZrO₂", "note": "There is one in 80 Å², and the emptied site is -1.4 Å above the bottom cation plane and the atom is -4.1 Å above the bottom cation plane. Its cell has 80 Å², with an electrode strained by up to 5%. It has doubts on a distorted electrode and large moves of the atoms near its defect.", "r²SCAN+rVV10": 2.87, "PBEsol": 3.19, "LDA": 3.21, "RPBE": 2.81}], "agreement": {"margin": 0.05, "all methods": {"on_each_member's_sign": {"agree": 3, "disagree": 0}, "on_each_pair's_order": {"agree": 3, "disagree": 0}}, "PBEsol against r²SCAN+rVV10": {"on_each_member's_sign": {"agree": 3, "disagree": 0}, "on_each_pair's_order": {"agree": 3, "disagree": 0}, "mean_difference": 0.35, "mean_absolute_difference_as_percent_of_the_mean_size": 13.5, "mean_absolute_difference_in_changes_between_members_as_percent_of_their_mean_size": 16.7}, "LDA against r²SCAN+rVV10": {"on_each_member's_sign": {"agree": 3, "disagree": 0}, "on_each_pair's_order": {"agree": 3, "disagree": 0}, "mean_difference": 0.347, "mean_absolute_difference_as_percent_of_the_mean_size": 13.4, "mean_absolute_difference_in_changes_between_members_as_percent_of_their_mean_size": 27.3}, "RPBE against r²SCAN+rVV10": {"on_each_member's_sign": {"agree": 3, "disagree": 0}, "on_each_pair's_order": {"agree": 3, "disagree": 0}, "mean_difference": 0.0767, "mean_absolute_difference_as_percent_of_the_mean_size": 4.5, "mean_absolute_difference_in_changes_between_members_as_percent_of_their_mean_size": 48.5}}}]}